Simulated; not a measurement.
{"material": "Fm-3m Li₂O(111) on R-3m AgScO₂(0001)", "family": "junctions of semiconductors and insulators", "design": {"substrate": "AgScO2", "film": "Li2O", "fit": 1}, "method": "One abrupt interface between two stoichiometric slabs in vacuum, at 0 K, with the film strained to the substrate. Indices are on the axes of each space group's standard setting. Each crystal was relaxed beforehand in r²SCAN+rVV10 in VASP. The learned potential PET-MAD ranked its faces and endings, and with D3 chose the arrangement, and but for magnetic metals and some other magnets set the film's thinning and inner displacements and each slab's far face, which DFT holds as they are. r²SCAN+rVV10 in our DFT code (PAW, 480 eV, dipole correction) relaxed up to 6 Å on each side of the interface, and the same atoms of each slab alone, for up to three pairs of endings. The values are those of the pair with the highest work of separation less the cost of its two cuts, which is the potential's less what the bare slabs gain in DFT. Band edges are those of the unstrained bulk crystals in HSE06, plus any spin–orbit shift from r²SCAN in VASP, lined up by the atoms' potentials in each slab's middle, and followed to the interface along any field there.", "check_against_measurements": {"summary": "The valence offsets were compared with published measurements on 103 pairs, whatever face was measured, and the conduction offsets on 40, many of them derived from measured gaps. They were 0.91 and 0.93 eV off (root mean square). Half of the valence offsets were within 0.38 eV, but 19 missed by over 1 eV, and the worst by 3.9 eV. Sorted afterwards, those with a face that is said to be made neutral by a partly filled plane, or with a warning of a field, did no better than predicting no change, and those with a gap of over 6 eV were about 1.2 eV off. The work and the dipole are unchecked. About a fifth of the library was added after this comparison: most of its magnets, ordered alloys and semimetals, every crystal of over 24 atoms, and those with Pr, Nd or a noble gas.", "properties": {"valence offset": {"bar": "missed, with a mean error in a change of 0.92 eV, against a bar of 0.35 and 1.76 for predicting no change", "least_change_taken_as_resolved": "0.95 eV"}, "conduction offset": {"bar": "missed, with a mean error in a change of 0.70 eV, against a bar of 0.35 and 1.42 for predicting no change", "least_change_taken_as_resolved": "0.95 eV"}}}, "known_limit": "Our DFT code often warns that a k-mesh, which is shifted off Γ, lacks the crystal's symmetry. For 107 bulk crystals with that warning, the HSE06 gaps were within 0.1 eV of VASP's. Its effect on the slabs is untested.", "warnings": ["Nothing tests how far the two crystals would react in time, or whether this interface could be grown. Other faces, endings or oxygen contents can give very different values."], "caution": "Some of these results are doubtful; see the notes after them.", "substrate": {"formula": "AgScO2", "space_group": "R-3m", "lattice_lengths_A": [3.199, 3.199, 18.572], "face": "(0001)", "cells_in_the_ending": 2, "outer_planes_before_relaxing": "Ag, O₂ at 2.1 Å", "on_the_relaxed_bare_face": "each element's outermost atom lies at a depth of 0.0 Å for Ag, 1.4 Å for O and 2.4 Å for Sc", "hse06_gap_eV": 3.52, "r2scan_rvv10_gap_without_spin_orbit_coupling_eV": 2.52, "spin_orbit_coupling_included": true, "bare_ionisation_energy_eV": 4.55, "bare_electron_affinity_eV": 1.03}, "film": {"formula": "Li2O", "space_group": "Fm-3m", "lattice_lengths_A": [4.565, 4.565, 4.565], "face": "(111)", "cells_in_the_ending": 1, "outer_planes_before_relaxing": "Li, O at 0.7 Å, Li at 1.3 Å, Li at 2.6 Å", "on_the_relaxed_bare_face": "each element's outermost atom lies at a depth of 0.0 Å for Li and 0.6 Å for O", "note": "The lattice lengths are the unstrained crystal's, and the bare levels the strained film's.", "hse06_gap_eV": 6.67, "r2scan_rvv10_gap_without_spin_orbit_coupling_eV": 5.72, "spin_orbit_coupling_included": false, "bare_ionisation_energy_eV": 4.9, "bare_electron_affinity_eV": -1.76}, "fit": "2 cells of Li₂O(111) on 2 of AgScO₂(0001), with [10-1] along [11-20], in 17.7 Å² and 66 atoms; the film is strained by −0.9% and −0.9% in the plane and +0.5% along its normal", "values": {"valence_offset_eV": -0.42, "conduction_offset_eV": 2.72, "work_of_separation_J_per_m2": 1.19, "shortest_distance_across_A": 2.11, "interface_dipole_eV": -0.07, "alignment": "straddling (type I), with the lower conduction edge in AgScO₂ and the higher valence edge in AgScO₂"}, "standard_errors": {}, "definitions": {"valence_offset_eV": "The film's valence edge less the substrate's.", "conduction_offset_eV": "The film's conduction edge less the substrate's.", "work_of_separation_J_per_m2": "The energy to part the interface into two relaxed slabs, with the film still strained.", "shortest_distance_across_A": "The shortest distance between an atom of the substrate and one of the film.", "interface_dipole_eV": "How far joining raises the film's levels against the substrate's, from where a common vacuum level puts them."}, "search": ["the learned potential PET-MAD, with D3's dispersion, relaxed 32 placings, and has a work of separation of 1.35 J/m² for this one", "AgScO₂(0001) is made neutral by a partly filled outer plane, and ends, before relaxing and in 2 cells of its face, in Ag, O₂ at 2.1 Å", "Li₂O ends, before relaxing and in one cell of its face, in Li, O at 0.7 Å, Li at 1.3 Å, Li at 2.6 Å"], "other_endings": [], "bonding": "shortest distance across 2.11 Å (Li–O, the film's atom first); contacts within 1.17 times their covalent radii and 0.7 Å of both atoms' shortest: Li–O 5.6 per nm² at 2.11 Å, O–Ag 5.6 per nm² at 2.13 Å, Li–Ag 16.9 per nm² at 2.48–2.56 Å", "structure": {"cell_A": [[-1.6, 2.771, 0.0], [-4.799, -2.771, 0.0], [0.0, 0.0, 50.4]], "symbols": "Ag O O Sc Sc O O Ag Ag O O Sc Sc O O Ag Ag O O Sc Sc O O Ag Li O Li Li O Li Li O Li Li O Li Li O Li Li O Li Li O Li Li O Li Li O Li Li O Li Li O Li Li O Li Li O Li Li O Li", "substrate_atoms": 24, "positions_from_the_learned_potential_A": [[-4.7, -0.86, 7.32], [-3.21, -0.0, 8.79], [-4.79, -2.76, 8.71], [-1.62, 0.92, 9.72], [-3.18, -1.83, 9.85], [-4.83, -0.94, 10.81], [-1.58, -0.91, 10.8], [-3.2, 1.85, 12.86], [-4.8, -0.92, 12.86], [-3.2, 1.85, 14.93], [-4.8, -0.92, 14.93], [-1.6, 2.77, 15.96], [-3.2, -0.0, 15.96], [-4.8, 0.92, 16.99], [-1.6, 0.92, 16.99], [-1.6, 0.92, 19.05], [-4.8, 0.92, 19.05], [-1.59, 0.92, 21.12], [-4.81, 0.91, 21.13], [-4.81, -0.94, 22.13], [-3.19, 1.85, 22.12], [-3.19, -0.0, 23.14], [-1.61, 2.76, 23.25], [-4.73, 0.95, 24.64], [-2.93, 1.98, 43.08], [-1.33, 1.06, 42.45], [-2.93, 0.13, 41.79], [-1.33, 1.05, 40.47], [-2.93, 0.13, 39.81], [-2.93, 1.98, 39.16], [-2.93, 0.13, 37.85], [-2.93, 1.98, 37.19], [-1.33, 1.05, 36.53], [-2.93, 1.98, 35.2], [-1.33, 1.05, 34.54], [-2.93, 0.13, 33.88], [-1.33, 1.05, 32.55], [-2.93, 0.13, 31.89], [-2.93, 1.98, 31.23], [-2.94, 0.13, 29.92], [-2.92, 1.99, 29.27], [-1.31, 1.07, 28.64], [-2.82, 2.04, 27.35], [-4.44, 1.11, 26.75], [-2.91, 0.14, 26.25], [-4.53, -0.79, 43.08], [-4.53, 1.06, 42.45], [-6.13, 0.13, 41.79], [-4.53, 1.05, 40.47], [-6.13, 0.13, 39.81], [-4.53, -0.79, 39.16], [-6.13, 0.13, 37.85], [-4.53, -0.79, 37.19], [-4.53, 1.05, 36.53], [-4.53, -0.79, 35.2], [-4.53, 1.05, 34.54], [-6.13, 0.13, 33.88], [-4.53, 1.05, 32.55], [-6.13, 0.13, 31.89], [-4.53, -0.79, 31.23], [-6.12, 0.13, 29.94], [-4.54, -0.8, 29.26], [-4.55, 1.05, 28.61], [-4.65, -0.86, 27.11], [-1.39, 1.02, 26.54], [-2.01, 2.53, 25.29]], "relaxed_positions_A": [[-4.7, -0.86, 7.32], [-3.21, -0.0, 8.79], [-4.79, -2.76, 8.71], [-1.62, 0.92, 9.72], [-3.18, -1.83, 9.85], [-4.83, -0.94, 10.81], [-1.58, -0.91, 10.8], [-3.2, 1.85, 12.86], [-4.8, -0.92, 12.86], [-3.2, 1.85, 14.93], [-4.8, -0.92, 14.93], [-1.6, 2.77, 15.96], [-3.2, 0.0, 15.96], [-4.8, 0.92, 16.99], [-1.6, 0.92, 16.99], [-1.6, 0.92, 19.05], [-4.8, 0.92, 19.05], [-1.58, 0.93, 21.12], [-4.8, 0.92, 21.13], [-4.8, -0.93, 22.14], [-3.18, 1.85, 22.14], [-3.18, 0.0, 23.15], [-1.6, 2.76, 23.25], [-4.76, 0.94, 24.66], [-2.93, 1.98, 43.15], [-1.33, 1.06, 42.51], [-2.93, 0.14, 41.85], [-1.33, 1.06, 40.53], [-2.93, 0.13, 39.87], [-2.93, 1.98, 39.22], [-2.93, 0.14, 37.91], [-2.93, 1.98, 37.25], [-1.33, 1.06, 36.59], [-2.93, 1.98, 35.27], [-1.33, 1.06, 34.6], [-2.93, 0.14, 33.94], [-1.33, 1.06, 32.62], [-2.93, 0.14, 31.95], [-2.93, 1.98, 31.29], [-2.94, 0.13, 29.96], [-2.92, 1.99, 29.31], [-1.32, 1.07, 28.69], [-2.82, 2.05, 27.38], [-4.45, 1.11, 26.76], [-2.92, 0.14, 26.26], [-4.53, -0.79, 43.15], [-4.53, 1.06, 42.51], [-6.13, 0.14, 41.85], [-4.53, 1.06, 40.53], [-6.13, 0.13, 39.87], [-4.53, -0.79, 39.22], [-6.13, 0.14, 37.91], [-4.53, -0.79, 37.25], [-4.53, 1.06, 36.59], [-4.53, -0.79, 35.27], [-4.53, 1.06, 34.6], [-6.13, 0.14, 33.94], [-4.53, 1.06, 32.62], [-6.13, 0.14, 31.95], [-4.53, -0.79, 31.29], [-6.12, 0.14, 29.98], [-4.55, -0.8, 29.31], [-4.55, 1.05, 28.63], [-4.66, -0.86, 27.13], [-1.4, 1.02, 26.56], [-2.03, 2.51, 25.29]], "largest_force_eV_per_A": 0.022}, "notes_on_the_results": {"warnings": ["Alone, the slab of AgScO₂ has states deep in its gap, as a face that isn't fully reconstructed does. Its bare levels, the dipole and the work may therefore be far from a real surface's, and so may the line-up where the crystals hardly bond.", "The joined cell has rearranged, moving an atom of Ag in AgScO₂ by 1.9 Å, and another search could end elsewhere.", "Alone, the slab of AgScO₂ has rearranged, moving an atom of Ag by 2.0 Å, much as in the joined cell. Its bare levels are that slab's, and the work is measured against it."]}, "run_times": ["structure search with the learned potential PET-MAD and D3 (66 atoms): 160 s on 16 vCPUs (AMD EPYC).", "r²SCAN+rVV10 potentials and edges of a bulk crystal in our DFT code, 2 runs (3 to 4 atoms): 4 to 5 s each on 16 vCPUs (AMD EPYC).", "HSE06 band edges of a bulk crystal in our DFT code, 2 runs (3 to 4 atoms): 4 to 9 s each on 16 vCPUs (AMD EPYC).", "r²SCAN+rVV10 relaxation of a slab in our DFT code, 3 runs (24 to 66 atoms): 35 to 129 s each on 16 vCPUs (Intel Xeon).", "r²SCAN+rVV10 single point of a slab in our DFT code, 3 runs (24 to 66 atoms): 14 to 58 s each on 16 vCPUs (AMD EPYC, Intel Xeon)."]}